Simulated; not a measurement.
{"formula": "Y2GaSn2", "space_group": "C2/m", "property": "orbital make-up of the electronic states", "method": {"name": "r²SCAN, with Löwdin's projections of the states", "program": "our DFT code", "known_error": "In our tests on 61 crystals, our DFT code and VASP agreed within 0.05 eV on a centre and 1 point on a share nine times in ten, but another choice of orbitals often changes a share by 10 to 60% of itself, and typically moves a centre by 0.1 eV, or by 0.3 for an early metal's d and 0.7 for a metal's p."}, "notes": ["Our DFT code projects the states on free atoms' orbitals, made orthogonal by Löwdin's method, and our own script averages over energy, so counts and shares are approximate.", "A shell's centre is the mean energy of the middle 80% of its filled states, over all its element's atoms, and its marks are the means around their 10% and 90% points. Its count includes its share of the bonds, so a formally empty shell has one too.", "Energies are from the Fermi level, and states are counted down to −17 eV. A shell may have gaps between its marks, so its centre is a mean and needn't be a level. Weight in a distant band can pull a mark far out, and the centre too.", "Densities of states are of both spins, and are converged to about 5%, except beside narrow peaks and in dips. Those at the Fermi level are averaged over about 0.1 eV, so beside a steep edge they take in its tail.", "The rest of the states lies in shells that aren't named, such as most elements' outer s, or in no orbital, as between the atoms. Most metals' empty p shells aren't projected on, so their neighbours' counts and shares take in part of that weight.", "The d shell of Y is wide enough to take in part of the neighbours' states, so its weight in the filled states and at the Fermi level can be too high.", "These states are calculated without spin–orbit coupling, which would split Sn 5p."], "structure": {"cell": {"a": 11.494, "b": 4.38, "c": 11.387, "beta": 117.05}, "sites": [["Y", "4i", 0.0909, 0, 0.4032], ["Y", "4i", 0.3015, 0, 0.8391], ["Ga", "4i", 0.4705, 0, 0.2177], ["Sn", "4i", 0.0801, 0, 0.9335], ["Sn", "4i", 0.3509, 0, 0.3772]], "relaxed_in": "r²SCAN", "starting_structure": "a guess, made by putting other elements into a known structure and scaling its cell"}, "values": {"filled_shells": {"Y 4d": {"electrons_per_atom": 2.1, "centre_eV": -2.14, "lower_mark_eV": -6.8, "upper_mark_eV": -0.4}, "Ga 4s": {"electrons_per_atom": 1.1, "centre_eV": -7.07, "lower_mark_eV": -9.8, "upper_mark_eV": -3.1}, "Ga 4p": {"electrons_per_atom": 2.2, "centre_eV": -3.44, "lower_mark_eV": -8.2, "upper_mark_eV": -1.1}, "Sn 5s": {"electrons_per_atom": 1.3, "centre_eV": -7.84, "lower_mark_eV": -9.9, "upper_mark_eV": -4.2}, "Sn 5p": {"electrons_per_atom": 2.9, "centre_eV": -2.81, "lower_mark_eV": -6.3, "upper_mark_eV": -0.9}}, "states_at_the_fermi_level_per_eV_per_atom": 0.31, "mean_states_per_eV_per_atom_in_ranges_from_the_fermi_level": {"−1.5 to 0 eV": 0.45, "−0.3 to 0 eV": 0.35, "0 to 0.3 eV": 0.26, "0 to 1.5 eV": 0.5}, "shares_at_the_fermi_level_percent": {"Y 4d": 64, "Sn 5p": 22, "Ga 4p": 7, "Sn 5s": 2, "Ga 4s": 1, "the rest": 4}, "states_at_the_fermi_level_per_eV_per_atom_of_its_element": {"Y 4d": 0.49, "Ga 4s": 0.009, "Ga 4p": 0.1, "Sn 5s": 0.014, "Sn 5p": 0.17}}, "ground_state": {"method": "r²SCAN", "program": "our DFT code", "energy_above_hull_meV_per_atom": 83, "magnetic_order": "none"}, "notes_on_the_results": {"notes": ["Within 1.5 eV of the Fermi level the density of states, per eV and atom and averaged over about 0.1 eV, is highest (0.84) at the upper end of that range. Within 1.5 eV of the Fermi level it is lowest (0.25) at +0.15 eV."]}, "run_times": {"this_property": ["Our DFT code, r²SCAN single point with density of states (10 atoms, 9×9×9 k-mesh, 17×17×17 k-mesh for the density of states): 1.8 min on 16 vCPUs (AMD EPYC)."]}}